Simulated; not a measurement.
{"film": "amorphous InGaZnO₄ (cooled at 270 K/ps)", "defect": "an added N₂ molecule", "series": "N₂ molecules in amorphous InGaZnO₄ (cooled at 270 K/ps), from site to site", "method": "Plane-wave PAW DFT in our DFT code, at the one k-point (¼, ¼, ¼) and at the film's own fixed lattice. r²SCAN found the structures, with the middle of a smooth cutoff at 330 eV in the searches and then at 540 eV. HSE06, DD-PBE0 and HISS are single points at those structures, at 510 eV. DD-PBE0 has 1/ε∞ = 0.279 of exact exchange, by the film's calculated ε∞, and HISS is a double range-separated hybrid. An even number of electrons was relaxed without spin, and then tested for a lower magnetic state in r²SCAN, but not in the hybrids. \"HSE06, relaxed\" is no single point, but has each structure converged again in HSE06. At each charge DFT relaxed starting structures about the site. Where a first round of those gave a form of the wanted sort, with an even number of electrons, a learned potential proposed more. The lowest form of that sort was taken, which needn't be the lowest in the cell. Where hops were searched, it then settled, step by step, into any lower minimum that it reaches with its charge kept, either over less than 0.2 eV or, if that minimum is no hop away, by a way no higher than its lowest hop. The film wasn't annealed about it. Only whole, neutral N₂ was searched. The first starts lay within about 3.5 Å of the chosen O, and were followed wherever they relaxed to. No dispersion correction was added, which would lower a molecule's energy in the film. Its turning and rattling are treated as harmonic vibrations, which is crude in a wide void. A hop moves the defect by over 1.5 Å, or changes which anions are bonded to each other. It keeps its charge all the way, and in r²SCAN has a barrier back of at least 0.15 eV. Ways on which the charge leaves for a band weren't aimed at, and don't count. A hop may only cross the void that it's in, and leaving that can take several times as much, so the lowest doesn't show how mobile it is. It starts beside its cell's widest void, so the barriers to leaving that are probably higher than those between narrower places. A hop's barrier is r²SCAN's highest saddle over the start, with no zero-point energy or correction for images. Where it has several, those within 0.1 eV of that one were tested too, and some lower ones, as where its prefactor is large. Its rate adds the waiting time over any of them that lengthens the wait by a quarter or more in some method. An untested one may still be the slowest. A rate is along that one way, and counts no time in any minimum but the start. A hop's end may fall further. A single hop may be undone, so these aren't the activation energies of diffusion. Climbing-image nudged elastic bands (NEBs) ran towards the likeliest neighbouring minima. A saddle was sought at each hump, and any that converged was relaxed down both sides, until saddles, or NEBs with no hump, joined the two ends, or a few rounds had run. The lowest hops found are given, with each sort of end in turn. Rates are from harmonic transition-state theory with quantum modes and no thermal expansion, times Skodje and Truhlar's tunnelling factor for a parabolic barrier. A prefactor is one saddle's rate divided by exp(−barrier/kT), so it includes the zero-point energy, which the barrier leaves out. Every method's rate has r²SCAN's prefactor, in which any other mode within 15 cm⁻¹ of zero counts as 15. The modes are the whole cell's, at the lower cutoff. Structures and charges are r²SCAN's. A way that was still unjoined after a few rounds of NEBs was dropped, unless those put it under every joined hop, in which case more were run. In, Ga and Zn count as bonded to O, F or N within 2.65, 2.35 and 2.5 Å, and to Cl within 0.35 more. Two anions are bonded within 2.1 Å, or 2.3 with Cl. A metal's count of O leaves out an added O₂. Its bond to O is broken or made if it passes that length by 0.15 Å on both sides.", "film's_making": "The film is modelled by 8 cubic, periodic and stoichiometric cells of 168 atoms, with no surface and no hydrogen of their own. A learned potential cooled each from a melt, at 270 K/ps from 1,900 to 700 K, at no pressure. r²SCAN relaxed the cells to zero pressure, though a cube keeps a shear stress of about 1 GPa, and aged them: it put a vacancy (neutral, and +2) or a proton at each O, or a hydride beside each metal atom, relaxed, undid that and relaxed again, and kept any form that was over 0.04 eV lower with no O–O or metal–metal bond. A wider search can still find lower ones. A sputtered or ALD film isn't made so, and its structure may differ.", "known_errors": "At 14 sites of seven such defects in two compositions, r²SCAN's search was repeated with about twice the starts and paths. Two, of F and Cl in an O's place, found lower starts and hadn't ended. Of the others' 14 lowest barriers, eight stayed within 0.05 eV, and six fell, by 3 to 23%, so a lower hop is often missed. Converged again in cells four times as large, in r²SCAN at the lower cutoff, 13 barriers moved by 0.06 eV (root mean square; 4% of their mean), and one of them by about 20%. Another, which moves 26 atoms, didn't converge there. At the same structures, 94 r²SCAN barriers, none of them O₂'s, differed in VASP by 0.05 eV (root mean square; 4% of their mean), and the oxide ion's by 9%. Against the RPA at the same structures, 131 barriers of F, Cl, N₂ and the oxide ion differed by 8% in r²SCAN, 4% in HSE06, 5% in DD-PBE0 and 14% in HISS (root mean squares, over their mean of 1.3 eV). These defects' prefactors weren't tested, and nor was the harmonic approximation.", "lab_check": "We know of no measured barrier or rate that is surely this defect's, so these values are unchecked.", "cell": {"atoms": "In24 Ga24 Zn24 O96", "side_Å": 12.96, "film's_density_g/cm³": 5.75}, "site": "cell 8, site 150, an O that was chosen beside its cell's widest void", "charges": [{"charge": "0", "start": {"it_is": "an N₂ molecule", "bonds": ["N–N at 1.096 Å"], "its_anions": [{"atom": "N", "its_metals_(and_how_many_O_each_has)": "none", "Bader_charge_e": -0.09}, {"atom": "N", "its_metals_(and_how_many_O_each_has)": "none", "Bader_charge_e": 0.0}]}, "search": "12 relaxations at neighbouring places, 6 NEBs and 5 saddles, some of which may be the same", "hops": [{"hop": "N₂ moves to another place", "its_move_Å": 3.97, "saddles_on_the_way": 1, "film's_change": {"furthest_move": "N by 4.38 Å", "move_over_0.5_Å": "2 N, 3 O and 1 In", "bonds_broken": "1 In–O", "bonds_made": "1 In–O"}, "saddle": {"its_unstable_mode_moves_most": "N", "bonds": ["N–N at 1.098 Å"], "its_anions": [{"atom": "N", "its_metals_(and_how_many_O_each_has)": "Zn at 2.33 Å (4 O)", "Bader_charge_e": -0.1}, {"atom": "N", "its_metals_(and_how_many_O_each_has)": "none", "Bader_charge_e": 0.01}], "atoms_within_3.5_Å_of_the_moving_N_xyz": "N 0.00 0.00 0.00; N -0.15 1.00 -0.43; O -2.37 -0.58 0.00; O 2.18 1.29 0.93; O -0.75 0.69 2.54; Zn -2.22 0.88 1.36; O 1.12 -2.21 -1.25; Zn 1.97 1.82 -0.89; O 1.51 0.81 -2.45; Ga 2.00 -0.94 -2.25; Zn -0.66 -2.57 -1.80; In 1.10 1.69 2.69; In -0.14 -1.24 3.14; O -1.17 -2.55 1.91; Ga -3.11 0.01 -1.56", "imaginary_wavenumber_cm⁻¹": 50}, "end": {"it_is": "an N₂ molecule", "bonds": ["N–N at 1.097 Å"], "its_anions": [{"atom": "N", "its_metals_(and_how_many_O_each_has)": "Zn at 2.38 Å (4 O)", "Bader_charge_e": -0.07}, {"atom": "N", "its_metals_(and_how_many_O_each_has)": "none", "Bader_charge_e": -0.03}]}, "end_over_the_start_eV": {"r²SCAN": 0.43, "HSE06": 0.42, "DD-PBE0": 0.42, "HISS": 0.38, "HSE06, relaxed": 0.41}, "barrier_eV": {"r²SCAN": 0.64, "HSE06": 0.59, "DD-PBE0": 0.57, "HISS": 0.51, "HSE06, relaxed": 0.6}, "barrier's_range_across_methods": {"eV": 0.13, "percent_of_their_mean": 22}, "zero-point_change_eV": 0.01, "rates": {"100 °C": {"prefactor_THz": 2.1, "log10_of_the_rate_per_second": {"r²SCAN": 3.7, "HSE06": 4.3, "DD-PBE0": 4.6, "HISS": 5.5, "HSE06, relaxed": 4.3}, "range_in_decades": 1.7}, "250 °C": {"prefactor_THz": 2.2, "log10_of_the_rate_per_second": {"r²SCAN": 6.2, "HSE06": 6.7, "DD-PBE0": 6.8, "HISS": 7.4, "HSE06, relaxed": 6.6}, "range_in_decades": 1.2}, "400 °C": {"prefactor_THz": 2.3, "log10_of_the_rate_per_second": {"r²SCAN": 7.6, "HSE06": 7.9, "DD-PBE0": 8.1, "HISS": 8.6, "HSE06, relaxed": 7.9}, "range_in_decades": 0.9}}}]}], "note_on_the_runs": "A run of rough relaxations has up to four, with the time of all and the steps of the longest.", "run_times": ["rough r²SCAN relaxations of a search, in our DFT code, 3 runs (170 atoms): 776 to 2,646 s each on 4 vCPUs (AMD EPYC, Intel Xeon).", "rough r²SCAN bands, with their saddles and descents, in our DFT code, 6 runs (170 atoms): 1,287 to 8,546 s each on 4 vCPUs (AMD EPYC, Intel Xeon).", "r²SCAN saddle search and single point, in our DFT code (170 atoms): 269 s on 8 vCPUs (AMD EPYC).", "single points in HSE06, DD-PBE0, HISS, with the search for lower states, in our DFT code, 2 runs (170 atoms): 44 to 58 s each on one H100.", "HSE06 saddle search and single point, in our DFT code (170 atoms): 44 s on one H100.", "r²SCAN relaxation and single point, in our DFT code (170 atoms): 250 s on 8 vCPUs (AMD EPYC).", "HSE06 relaxation and single point, in our DFT code (170 atoms): 26 s on one H100.", "the whole cell's rough r²SCAN force constants, by finite differences, in our DFT code, 2 runs (170 atoms): 247 to 256 s each on one H100."]}